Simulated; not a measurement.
{"series": "added HF, on amorphous Si₂N₂O with 1.7 NH₂, 3.4 OH and 3.4 NH per nm²", "what_changes": "the coverage", "about": "These values are gathered from the members' own records, and the series may have further members that aren't given here. A pair of members is compared in the methods that have both. The methods disagree on it if two put it in opposite orders, each by more than any stated margin, and it's otherwise too close to tell if one is within that margin. Signs are counted likewise. A percentage is null where the mean size is within the margin. Agreement between methods doesn't show that they're right.", "quantities": [{"quantity": "the mean energy of HF(g) → HF(surface, split or whole), in eV"}, {"quantity": "the rise of the vacuum level over the slab's inside, in eV", "methods_and_checks": ["r²SCAN+rVV10, on the lowest structures that a search on learned potentials and DFT's relaxations found. A mean or a change counts from the starting surface. RPBE, rev-vdW-DF2 and HSE06 are single points on the r²SCAN+rVV10 structures and lattice, and of those only rev-vdW-DF2 has dispersion. The cell keeps the untreated lattice, so a modified layer can be strained. Energies have no zero-point, thermal or spin–orbit terms, and none is a barrier. These values haven't been checked against measurements. A rebuilt layer's shift of levels depends on the structure that its search ended in, which all the methods share. In 76 such layers a second search moved it by a mean 22% (0.24 eV) in r²SCAN+rVV10, and by up to 2 eV, with a change of sign. It moved 78 plain overlayers' shifts by a mean 4%, and seven of those by 0.05 to 0.5 eV."], "members": [{"member": "0.8 per nm²", "note": "Its own record lists a doubt."}, {"member": "1.7 per nm²", "note": "Its own record lists a doubt.", "RPBE": 0.18, "rev-vdW-DF2": 0.18, "HSE06": 0.2}, {"member": "3.4 per nm²", "note": "Its own record lists a doubt.", "r²SCAN+rVV10": -0.2, "RPBE": -0.2, "rev-vdW-DF2": -0.21}, {"member": "5.1 per nm²", "note": "Its own record lists a doubt.", "r²SCAN+rVV10": 0.1, "RPBE": 0.09, "rev-vdW-DF2": 0.09, "HSE06": 0.11}, {"member": "6.8 per nm²", "note": "Its own record lists a doubt.", "RPBE": 0.16, "rev-vdW-DF2": 0.15, "HSE06": 0.18}]}, {"quantity": "the energy to take off NH₃(g), in eV", "methods_and_checks": ["r²SCAN+rVV10. Each value is one local removal from the lowest structure that a search found, with ligands from within 5 Å. What stays behind was only relaxed, so a value is an upper bound, and can jump by several eV between members with the atom that was within reach and how well its hole heals. All the methods share those structures, so their agreement doesn't make such a jump a trend in etching. None has been checked against a measurement. RPBE, rev-vdW-DF2 and HSE06 are single points on the r²SCAN+rVV10 structures and lattice, and of those only rev-vdW-DF2 has dispersion. The cell keeps the untreated lattice, so a modified layer can be strained. Energies have no zero-point, thermal or spin–orbit terms, and none is a barrier."], "members": [{"member": "0.8 per nm²", "note": "Bonds cut: 1 Si–N and 1 O–H. It had 2 of its 3 ligands, and took 1 from other atoms. With the rest in its lowest known form it would be 3.98 eV in r²SCAN+rVV10. Its own record lists a doubt.", "RPBE": 3.83, "rev-vdW-DF2": 4.21, "HSE06": 4.42}, {"member": "1.7 per nm²", "note": "Bonds cut: 1 Si–N and 1 N–H. It had 2 of its 3 ligands, and took 1 from other atoms. Its own record lists a doubt.", "RPBE": 1.68, "rev-vdW-DF2": 2.0, "HSE06": 2.09}, {"member": "3.4 per nm²", "note": "Bonds cut: 1 Si–N and 1 O–H. It had 2 of its 3 ligands, and took 1 from other atoms. Its own record lists a doubt.", "RPBE": 0.34, "rev-vdW-DF2": 0.57, "HSE06": 0.5}, {"member": "5.1 per nm²", "note": "Bonds cut: none. It had 3 of its 3 ligands already. Its own record lists a doubt.", "RPBE": 0.2, "rev-vdW-DF2": 0.64, "HSE06": 0.45}, {"member": "6.8 per nm²", "note": "Bonds cut: none. It had 3 of its 3 ligands already. Its own record lists a doubt.", "r²SCAN+rVV10": 0.6, "RPBE": 0.26, "rev-vdW-DF2": 0.57, "HSE06": 0.44}]}, {"quantity": "the energy to take off H₂O(g), in eV", "methods_and_checks": ["r²SCAN+rVV10. Each value is one local removal from the lowest structure that a search found, with ligands from within 5 Å. What stays behind was only relaxed, so a value is an upper bound, and can jump by several eV between members with the atom that was within reach and how well its hole heals. All the methods share those structures, so their agreement doesn't make such a jump a trend in etching. None has been checked against a measurement. RPBE, rev-vdW-DF2 and HSE06 are single points on the r²SCAN+rVV10 structures and lattice, and of those only rev-vdW-DF2 has dispersion. The cell keeps the untreated lattice, so a modified layer can be strained. Energies have no zero-point, thermal or spin–orbit terms, and none is a barrier."], "members": [{"member": "0.8 per nm²", "note": "Bonds cut: 1 Si–O and 1 N–H. It had 1 of its 2 ligands, and took 1 from other atoms. With the rest in its lowest known form it would be 2.21 eV in r²SCAN+rVV10. Its own record lists a doubt.", "RPBE": 3.03, "rev-vdW-DF2": 3.46, "HSE06": 3.48}, {"member": "1.7 per nm²", "note": "Bonds cut: 1 Si–O and 1 N–H. It had 1 of its 2 ligands, and took 1 from other atoms. Its own record lists a doubt.", "RPBE": 2.68, "rev-vdW-DF2": 3.41, "HSE06": 3.36}, {"member": "3.4 per nm²", "note": "Bonds cut: 1 Si–O and 1 N–H. It had 1 of its 2 ligands, and took 1 from other atoms. Its own record lists a doubt.", "RPBE": 0.93, "rev-vdW-DF2": 1.24, "HSE06": 1.13}, {"member": "5.1 per nm²", "note": "Bonds cut: 1 Si–O and 1 N–H. It had 1 of its 2 ligands, and took 1 from other atoms. Its own record lists a doubt.", "RPBE": 0.79, "rev-vdW-DF2": 1.12, "HSE06": 1.0}, {"member": "6.8 per nm²", "note": "Bonds cut: 1 Si–O and 1 N–H. It had 1 of its 2 ligands, and took 1 from other atoms. Its own record lists a doubt.", "RPBE": 0.36, "rev-vdW-DF2": 1.11, "HSE06": 0.8}]}, {"quantity": "the energy to take off SiF₄(g), in eV", "methods_and_checks": ["r²SCAN+rVV10. Each value is one local removal from the lowest structure that a search found, with ligands from within 5 Å. What stays behind was only relaxed, so a value is an upper bound, and can jump by several eV between members with the atom that was within reach and how well its hole heals. All the methods share those structures, so their agreement doesn't make such a jump a trend in etching. None has been checked against a measurement. RPBE, rev-vdW-DF2 and HSE06 are single points on the r²SCAN+rVV10 structures and lattice, and of those only rev-vdW-DF2 has dispersion. The cell keeps the untreated lattice, so a modified layer can be strained. Energies have no zero-point, thermal or spin–orbit terms, and none is a barrier."], "members": [{"member": "5.1 per nm²", "note": "Bonds cut: 1 Si–N, 1 Si–O and 2 Si–F. It had 2 of its 4 ligands, and took 2 from other atoms. Its own record lists a doubt.", "RPBE": 3.37, "rev-vdW-DF2": 4.56, "HSE06": 4.51}, {"member": "6.8 per nm²", "note": "Bonds cut: 1 Si–N, 1 Si–O and 2 Si–F. It had 2 of its 4 ligands, and took 2 from other atoms. Its own record lists a doubt.", "HSE06": 1.72}]}]}